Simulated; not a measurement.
{"material": "Pnma SrCO₃(001) on P6₃/mmc InGaO₃(0001)", "family": "junctions of semiconductors and insulators", "design": {"substrate": "InGaO3", "film": "SrCO3", "fit": 1}, "method": "One abrupt interface between two stoichiometric slabs in vacuum, at 0 K, with the film strained to the substrate. Indices are on the axes of each space group's standard setting. Each crystal was relaxed beforehand in r²SCAN+rVV10 in VASP. The learned potential PET-MAD ranked its faces and endings, and with D3 chose the arrangement, and but for magnetic metals and some other magnets set the film's thinning and inner displacements and each slab's far face, which DFT holds as they are. r²SCAN+rVV10 in our DFT code (PAW, 480 eV, dipole correction) relaxed up to 6 Å on each side of the interface, and the same atoms of each slab alone, for up to three pairs of endings. The values are those of the pair with the highest work of separation less the cost of its two cuts, which is the potential's less what the bare slabs gain in DFT. Band edges are those of the unstrained bulk crystals in HSE06, plus any spin–orbit shift from r²SCAN in VASP, lined up by the atoms' potentials in each slab's middle, and followed to the interface along any field there.", "check_against_measurements": {"summary": "The valence offsets were compared with published measurements on 103 pairs, whatever face was measured, and the conduction offsets on 40, many of them derived from measured gaps. They were 0.91 and 0.93 eV off (root mean square). Half of the valence offsets were within 0.38 eV, but 19 missed by over 1 eV, and the worst by 3.9 eV. Sorted afterwards, those with a face that is said to be made neutral by a partly filled plane, or with a warning of a field, did no better than predicting no change, and those with a gap of over 6 eV were about 1.2 eV off. The work and the dipole are unchecked. About a fifth of the library was added after this comparison: most of its magnets, ordered alloys and semimetals, every crystal of over 24 atoms, and those with Pr, Nd or a noble gas.", "properties": {"valence offset": {"bar": "missed, with a mean error in a change of 0.92 eV, against a bar of 0.35 and 1.76 for predicting no change", "least_change_taken_as_resolved": "0.95 eV"}, "conduction offset": {"bar": "missed, with a mean error in a change of 0.70 eV, against a bar of 0.35 and 1.42 for predicting no change", "least_change_taken_as_resolved": "0.95 eV"}}}, "warnings": ["Nothing tests how far the two crystals would react in time, or whether this interface could be grown. Other faces, endings or oxygen contents can give very different values."], "caution": "Some of these results are doubtful; see the notes after them.", "substrate": {"formula": "InGaO3", "space_group": "P6_3/mmc", "lattice_lengths_A": [3.322, 3.322, 12.027], "face": "(0001)", "cells_in_the_ending": 2, "outer_planes_before_relaxing": "GaO, O₂ at 2.0 Å", "on_the_relaxed_bare_face": "each element's outermost atom lies at a depth of 0.0 Å for O, 0.7 Å for Ga and 3.5 Å for In", "hse06_gap_eV": 3.3, "r2scan_rvv10_gap_without_spin_orbit_coupling_eV": 2.19, "spin_orbit_coupling_included": true, "bare_ionisation_energy_eV": 8.0, "bare_electron_affinity_eV": 4.71}, "film": {"formula": "SrCO3", "space_group": "Pnma", "lattice_lengths_A": [5.914, 5.107, 8.407], "face": "(001)", "cells_in_the_ending": 1, "outer_planes_before_relaxing": "SrO, O₂ at 0.8 Å, C₂ at 1.4 Å, O₂ at 2.0 Å", "on_the_relaxed_bare_face": "each element's outermost atom lies at a depth of 0.0 Å for O, 0.1 Å for Sr and 1.3 Å for C", "note": "The lattice lengths are the unstrained crystal's, and the bare levels the strained film's.", "hse06_gap_eV": 6.4, "r2scan_rvv10_gap_without_spin_orbit_coupling_eV": 5.05, "spin_orbit_coupling_included": true, "bare_ionisation_energy_eV": 5.53, "bare_electron_affinity_eV": -0.88}, "fit": "2 cells of SrCO₃(001) on 6 of InGaO₃(0001), with [100] along [01-10], in 57.3 Å² and 190 atoms; the film is strained by −2.5% and −2.7% in the plane and +2.5% along its normal", "values": {"valence_offset_eV": 0.38, "conduction_offset_eV": 3.48, "work_of_separation_J_per_m2": 0.9, "shortest_distance_across_A": 1.96, "interface_dipole_eV": -2.1, "alignment": "staggered (type II), with the lower conduction edge in InGaO₃ and the higher valence edge in SrCO₃"}, "standard_errors": {}, "definitions": {"valence_offset_eV": "The film's valence edge less the substrate's.", "conduction_offset_eV": "The film's conduction edge less the substrate's.", "work_of_separation_J_per_m2": "The energy to part the interface into two relaxed slabs, with the film still strained.", "shortest_distance_across_A": "The shortest distance between an atom of the substrate and one of the film.", "interface_dipole_eV": "How far joining raises the film's levels against the substrate's, from where a common vacuum level puts them."}, "search": ["the learned potential PET-MAD, with D3's dispersion, relaxed 32 placings, and has a work of separation of 0.90 J/m² for this one", "InGaO₃(0001) is made neutral by a partly filled outer plane, and ends, before relaxing and in 2 cells of its face, in GaO, O₂ at 2.0 Å", "SrCO₃ ends, before relaxing and in one cell of its face, in SrO, O₂ at 0.8 Å, C₂ at 1.4 Å, O₂ at 2.0 Å"], "other_endings": [], "bonding": "shortest distance across 1.96 Å (O–Ga, the film's atom first); contacts within 1.17 times their covalent radii and 0.7 Å of both atoms' shortest: O–Ga 5.2 per nm² at 1.96–2.06 Å, Sr–O 5.2 per nm² at 2.51–2.71 Å", "structure": {"cell_A": [[-4.982, -2.877, 0.0], [4.982, -8.63, 0.0], [0.0, 0.0, 53.76]], "symbols": "Ga O O O In In O O Ga O Ga O O O In In O O Ga O Ga O O O In In O O O Ga Ga O O O In In O O Ga O Ga O O O In In O O Ga O Ga O O O In In O O O Ga Ga O O O In In O O Ga O Ga O O O In In O O Ga O Ga O O O In In O O O Ga Sr O O O C C O O O Sr Sr O O O C C O O O Sr Sr O O O C C O O O Sr Sr O O O C C O O O Sr Sr O O O C C O O O Sr Sr O O O C C O O O Sr Sr O O O C C O O O Sr Sr O O O C C O O O Sr Sr O O O C C O O O Sr Sr O O O C C O O O Sr", "substrate_atoms": 90, "positions_from_the_learned_potential_A": [[0.37, -7.46, 7.73], [-0.4, -5.99, 7.03], [1.62, -4.82, 9.59], [0.04, -7.65, 9.51], [3.28, -5.78, 10.55], [0.03, -5.73, 10.7], [-0.01, -3.84, 11.71], [-1.65, -6.7, 11.63], [-0.0, -3.84, 13.63], [-1.66, -8.63, 13.63], [-1.66, -6.71, 13.63], [-0.0, -5.75, 13.63], [-0.0, -3.84, 15.58], [-1.66, -6.71, 15.58], [-1.66, -8.63, 16.63], [-0.0, -5.75, 16.63], [1.66, -4.79, 17.69], [-0.0, -7.67, 17.69], [1.66, -4.79, 19.64], [-1.66, -8.63, 19.64], [-0.0, -7.67, 19.64], [-0.0, -5.75, 19.64], [1.68, -4.84, 21.54], [0.13, -7.66, 21.66], [-1.62, -8.63, 22.53], [0.01, -5.68, 22.65], [-0.02, -3.79, 23.57], [-1.68, -6.69, 23.53], [-1.14, -8.11, 25.86], [2.41, -4.61, 24.98], [-1.29, -4.58, 7.73], [-2.06, -3.11, 7.03], [-0.04, -1.94, 9.59], [-1.62, -4.77, 9.51], [1.62, -2.9, 10.55], [-1.63, -2.86, 10.7], [3.31, -9.59, 11.71], [-3.31, -3.83, 11.63], [-1.66, -0.96, 13.63], [1.66, -2.88, 13.63], [-3.32, -3.84, 13.63], [-1.66, -2.88, 13.63], [-1.66, -0.96, 15.58], [-3.32, -3.84, 15.58], [1.66, -2.88, 16.63], [-1.66, -2.88, 16.63], [-0.0, -1.92, 17.69], [-1.66, -4.79, 17.69], [-0.0, -1.92, 19.64], [1.66, -2.88, 19.64], [-1.66, -4.79, 19.64], [-1.66, -2.88, 19.64], [-0.05, -1.84, 21.58], [-1.69, -4.79, 21.55], [1.61, -2.88, 22.49], [-1.66, -2.89, 22.66], [3.28, -9.58, 23.83], [-3.3, -3.96, 23.73], [1.55, -3.25, 25.76], [-3.48, -4.33, 25.6], [-2.95, -1.71, 7.73], [1.26, -8.86, 7.03], [3.28, -7.69, 9.59], [1.7, -10.52, 9.51], [4.94, -8.65, 10.55], [1.69, -8.61, 10.7], [1.65, -6.72, 11.71], [0.01, -9.58, 11.63], [1.66, -6.71, 13.63], [0.0, 0.0, 13.63], [-0.0, -9.59, 13.63], [1.66, -8.63, 13.63], [1.66, -6.71, 15.58], [-0.0, -9.59, 15.58], [0.0, 0.0, 16.63], [1.66, -8.63, 16.63], [3.32, -7.67, 17.69], [1.66, -10.55, 17.69], [3.32, -7.67, 19.64], [0.0, 0.0, 19.64], [1.66, -10.55, 19.64], [1.66, -8.63, 19.64], [3.29, -7.68, 21.66], [-3.35, -1.96, 21.64], [-0.01, -0.04, 22.79], [1.69, -8.72, 22.69], [1.69, -6.13, 24.04], [-0.02, -9.59, 23.79], [-4.18, -2.64, 25.9], [-0.2, -9.69, 25.76], [-2.16, -7.25, 46.59], [3.36, -6.94, 46.73], [1.29, -9.42, 45.98], [0.17, -7.48, 45.97], [3.24, -7.01, 45.47], [0.73, -8.46, 45.36], [3.76, -7.99, 44.8], [2.66, -6.07, 44.8], [0.77, -8.44, 44.06], [0.27, -5.85, 43.92], [-1.01, -9.46, 42.53], [-1.5, -6.89, 42.42], [0.59, -4.41, 41.66], [1.45, -6.45, 41.68], [-1.46, -6.87, 41.13], [1.03, -5.43, 41.02], [-1.9, -5.84, 40.5], [-1.04, -7.89, 40.48], [1.0, -5.45, 39.73], [1.48, -8.03, 39.62], [-2.21, -7.31, 38.22], [3.25, -7.01, 38.12], [1.16, -9.49, 37.36], [0.31, -7.44, 37.37], [3.21, -7.03, 36.83], [0.72, -8.47, 36.72], [3.65, -8.05, 36.19], [2.8, -6.0, 36.17], [0.76, -8.44, 35.42], [0.28, -5.87, 35.32], [-1.01, -9.47, 33.92], [-1.49, -6.89, 33.81], [0.59, -4.41, 33.04], [1.45, -6.45, 33.06], [-1.46, -6.87, 32.52], [1.03, -5.43, 32.41], [-1.9, -5.84, 31.88], [-1.04, -7.89, 31.86], [0.97, -5.47, 31.12], [1.5, -8.03, 31.02], [-2.29, -7.34, 29.63], [3.33, -7.09, 29.49], [1.53, -9.41, 28.83], [0.07, -7.75, 28.6], [3.11, -6.96, 28.23], [0.88, -8.6, 28.11], [3.85, -7.66, 27.41], [2.22, -6.17, 27.82], [1.13, -8.61, 26.81], [0.06, -6.04, 26.61], [-4.66, -2.94, 46.59], [0.87, -2.62, 46.73], [-1.2, -5.11, 45.98], [-2.32, -3.17, 45.97], [0.75, -2.7, 45.47], [-1.76, -4.14, 45.36], [1.27, -3.67, 44.8], [0.16, -1.75, 44.8], [-1.72, -4.13, 44.06], [-2.23, -1.53, 43.92], [-3.5, -5.14, 42.53], [-3.99, -2.58, 42.42], [3.08, -8.72, 41.66], [-1.04, -2.14, 41.68], [-3.95, -2.55, 41.13], [-1.46, -1.11, 41.02], [0.59, -10.16, 40.5], [-3.53, -3.58, 40.48], [-1.49, -1.14, 39.73], [-1.02, -3.71, 39.62], [-4.71, -2.99, 38.22], [0.76, -2.69, 38.12], [-1.33, -5.17, 37.36], [-2.18, -3.12, 37.37], [0.72, -2.71, 36.83], [-1.77, -4.15, 36.72], [1.16, -3.74, 36.19], [0.31, -1.69, 36.17], [-1.73, -4.13, 35.42], [-2.21, -1.55, 35.32], [-3.5, -5.15, 33.92], [-3.98, -2.58, 33.81], [3.08, -8.72, 33.04], [-1.04, -2.14, 33.06], [-3.95, -2.55, 32.52], [-1.46, -1.11, 32.41], [0.59, -10.16, 31.88], [-3.53, -3.58, 31.86], [-1.49, -1.13, 31.12], [-1.03, -3.7, 30.99], [-4.62, -2.92, 29.57], [0.8, -2.51, 29.75], [-1.67, -5.37, 28.34], [-2.19, -3.23, 28.65], [0.57, -2.82, 28.51], [-1.91, -4.22, 27.9], [0.62, -4.03, 28.18], [0.28, -1.84, 27.7], [-1.81, -4.01, 26.59], [-1.86, -1.44, 26.49]], "relaxed_positions_A": [[0.37, -7.46, 7.73], [-0.4, -5.99, 7.03], [1.62, -4.82, 9.59], [0.04, -7.65, 9.51], [3.28, -5.78, 10.55], [0.03, -5.73, 10.7], [-0.01, -3.84, 11.71], [-1.65, -6.7, 11.63], [0.0, -3.84, 13.63], [-1.66, -8.63, 13.63], [-1.66, -6.71, 13.63], [0.0, -5.75, 13.63], [0.0, -3.84, 15.58], [-1.66, -6.71, 15.58], [-1.66, -8.63, 16.63], [0.0, -5.75, 16.63], [1.66, -4.79, 17.69], [0.0, -7.67, 17.69], [1.66, -4.79, 19.64], [-1.66, -8.63, 19.64], [0.0, -7.67, 19.64], [0.0, -5.75, 19.64], [1.68, -4.85, 21.53], [0.13, -7.66, 21.65], [-1.62, -8.63, 22.52], [0.0, -5.69, 22.65], [-0.03, -3.8, 23.57], [-1.68, -6.7, 23.51], [-1.14, -8.11, 25.85], [2.41, -4.62, 24.97], [-1.29, -4.58, 7.73], [-2.06, -3.11, 7.03], [-0.04, -1.94, 9.59], [-1.62, -4.77, 9.51], [1.62, -2.9, 10.55], [-1.63, -2.86, 10.7], [3.31, -9.59, 11.71], [-3.31, -3.83, 11.63], [-1.66, -0.96, 13.63], [1.66, -2.88, 13.63], [-3.32, -3.84, 13.63], [-1.66, -2.88, 13.63], [-1.66, -0.96, 15.58], [-3.32, -3.84, 15.58], [1.66, -2.88, 16.63], [-1.66, -2.88, 16.63], [0.0, -1.92, 17.69], [-1.66, -4.79, 17.69], [0.0, -1.92, 19.64], [1.66, -2.88, 19.64], [-1.66, -4.79, 19.64], [-1.66, -2.88, 19.64], [-0.05, -1.84, 21.58], [-1.69, -4.79, 21.54], [1.6, -2.88, 22.5], [-1.67, -2.89, 22.68], [3.28, -9.58, 23.84], [-3.3, -3.97, 23.74], [1.55, -3.27, 25.74], [-3.49, -4.34, 25.62], [-2.95, -1.71, 7.73], [1.26, -8.86, 7.03], [3.28, -7.69, 9.59], [1.7, -10.52, 9.51], [4.94, -8.65, 10.55], [1.69, -8.61, 10.7], [1.65, -6.72, 11.71], [0.01, -9.58, 11.63], [1.66, -6.71, 13.63], [0.0, 0.0, 13.63], [0.0, -9.59, 13.63], [1.66, -8.63, 13.63], [1.66, -6.71, 15.58], [0.0, -9.59, 15.58], [0.0, 0.0, 16.63], [1.66, -8.63, 16.63], [3.32, -7.67, 17.69], [1.66, -10.55, 17.69], [3.32, -7.67, 19.64], [0.0, 0.0, 19.64], [1.66, -10.55, 19.64], [1.66, -8.63, 19.64], [3.3, -7.69, 21.65], [-3.36, -1.95, 21.64], [-0.01, -0.04, 22.81], [1.69, -8.71, 22.71], [1.69, -6.16, 24.02], [-0.02, -9.59, 23.79], [-4.17, -2.63, 25.87], [-0.21, -9.69, 25.76], [-2.17, -7.25, 46.56], [3.36, -6.93, 46.7], [1.29, -9.42, 45.94], [0.17, -7.48, 45.93], [3.24, -7.01, 45.43], [0.73, -8.45, 45.32], [3.76, -7.98, 44.77], [2.65, -6.07, 44.76], [0.77, -8.44, 44.02], [0.26, -5.84, 43.89], [-1.01, -9.45, 42.49], [-1.5, -6.89, 42.38], [0.59, -4.4, 41.62], [1.45, -6.45, 41.65], [-1.46, -6.86, 41.1], [1.03, -5.42, 40.99], [-1.9, -5.84, 40.46], [-1.04, -7.89, 40.44], [1.0, -5.45, 39.69], [1.47, -8.02, 39.59], [-2.22, -7.3, 38.19], [3.24, -7.0, 38.09], [1.16, -9.49, 37.32], [0.31, -7.43, 37.34], [3.21, -7.03, 36.79], [0.72, -8.46, 36.68], [3.65, -8.05, 36.15], [2.8, -6.0, 36.13], [0.76, -8.44, 35.39], [0.28, -5.86, 35.28], [-1.01, -9.46, 33.88], [-1.49, -6.89, 33.78], [0.59, -4.4, 33.01], [1.45, -6.45, 33.03], [-1.46, -6.86, 32.48], [1.03, -5.42, 32.37], [-1.9, -5.84, 31.84], [-1.04, -7.89, 31.82], [0.96, -5.47, 31.08], [1.5, -8.03, 31.0], [-2.3, -7.33, 29.61], [3.32, -7.08, 29.47], [1.55, -9.41, 28.8], [0.08, -7.75, 28.59], [3.1, -6.95, 28.2], [0.89, -8.59, 28.09], [3.84, -7.66, 27.39], [2.22, -6.16, 27.79], [1.12, -8.59, 26.78], [0.05, -6.04, 26.61], [-4.66, -2.93, 46.56], [0.87, -2.62, 46.7], [-1.2, -5.11, 45.94], [-2.32, -3.17, 45.93], [0.75, -2.69, 45.43], [-1.76, -4.14, 45.32], [1.27, -3.67, 44.77], [0.16, -1.75, 44.76], [-1.72, -4.13, 44.02], [-2.23, -1.53, 43.89], [-3.5, -5.14, 42.49], [-3.99, -2.57, 42.38], [3.08, -8.72, 41.62], [-1.04, -2.13, 41.65], [-3.95, -2.55, 41.1], [-1.46, -1.11, 40.99], [0.59, -10.15, 40.46], [-3.53, -3.58, 40.44], [-1.49, -1.13, 39.69], [-1.02, -3.71, 39.59], [-4.71, -2.99, 38.19], [0.75, -2.69, 38.09], [-1.33, -5.17, 37.32], [-2.19, -3.12, 37.34], [0.72, -2.71, 36.79], [-1.77, -4.15, 36.68], [1.16, -3.73, 36.15], [0.31, -1.68, 36.13], [-1.73, -4.13, 35.39], [-2.22, -1.55, 35.28], [-3.5, -5.15, 33.88], [-3.98, -2.57, 33.78], [3.08, -8.72, 33.01], [-1.04, -2.13, 33.03], [-3.95, -2.55, 32.48], [-1.46, -1.11, 32.37], [0.59, -10.15, 31.84], [-3.53, -3.58, 31.82], [-1.49, -1.13, 31.09], [-1.03, -3.7, 30.96], [-4.63, -2.91, 29.55], [0.8, -2.49, 29.71], [-1.65, -5.35, 28.36], [-2.18, -3.2, 28.63], [0.58, -2.8, 28.47], [-1.9, -4.2, 27.9], [0.62, -4.02, 28.15], [0.32, -1.82, 27.64], [-1.81, -4.02, 26.58], [-1.87, -1.44, 26.5]], "largest_force_eV_per_A": 0.066}, "notes_on_the_results": {"warnings": ["InGaO₃'s bare levels, and so the dipole, are those of its partly filled plane, and may be far from a real surface's. So may the line-up, where the crystals hardly bond.", "The joined cell has rearranged, moving an atom of Ga in InGaO₃ by 1.4 Å, and another search could end elsewhere."]}, "run_times": ["structure search with the learned potential PET-MAD and D3 (190 atoms): 679 s on 16 vCPUs (AMD EPYC).", "r²SCAN+rVV10 potentials and edges of a bulk crystal in our DFT code, 2 runs (10 to 20 atoms): 6 to 7 s each on 16 vCPUs (AMD EPYC).", "HSE06 band edges of a bulk crystal in our DFT code, 2 runs (10 to 20 atoms): 8 to 9 s each on 16 vCPUs (AMD EPYC).", "r²SCAN+rVV10 relaxation of a slab in our DFT code, 3 runs (90 to 190 atoms): 110 to 554 s each on 16 vCPUs (AMD EPYC).", "r²SCAN+rVV10 single point of a slab in our DFT code, 3 runs (90 to 190 atoms): 34 to 111 s each on 16 vCPUs (AMD EPYC)."]}